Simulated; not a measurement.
{"solid": "P", "about": "An element, for the thermochemistry of conductors' atomic layer deposition. It was relaxed from a database's structure, with no shaking. No other forms were searched, so this needn't be the lowest or the usual one.", "method": "Plane-wave PAW DFT, with no Hubbard U or spin–orbit coupling. rev-vdW-DF2 made the structures, and the other functionals are single points on those. Each energy had a search for lower electronic states, and is extrapolated to no smearing. optB88-vdW is close kin to rev-vdW-DF2, so their agreement shows little, and RPBE has no dispersion, which leaves layered and molecular crystals strained or unbound. Every functional's thermal terms come from rev-vdW-DF2's harmonic phonons (by phonopy), at a fixed volume, with no electronic, magnetic or configurational entropy. Melting, sublimation and other changes of phase are ignored.", "in_rev-vdW-DF2": {"space_group": "Cmce (64)", "volume_in_Å³_an_atom": 19.29, "shortest_distances_in_Å": {"P–P": 2.24}, "structure": {"cell": {"a_Å": 3.331, "b_Å": 4.384, "c_Å": 5.54, "alpha": 90.0, "beta": 72.508, "gamma": 90.0}, "fractional_positions": "P 0.6023 0.9208 0.7954; P 0.3977 0.0792 0.2046; P 0.8977 0.4208 0.2046; P 0.1023 0.5792 0.7954"}, "phonons": {"atoms_in_the_supercell": 52, "highest_in_cm⁻¹_with_no_LO–TO_splitting": 451, "zero_point_energy_in_eV_an_atom": 0.051, "entropy_at_298_K_in_J/K_a_mole_of_formula_units": 23.5}}, "Kohn–Sham_gap_in_eV_on_the_k-mesh,_which_can_miss_the_band_edges_or_a_crossing": {"rev-vdW-DF2": 0.0, "r²SCAN+rVV10": 0.01, "optB88-vdW": 0.0, "RPBE": 0.0}, "relaxed_in_each_other_functional": {"r²SCAN+rVV10": {"volume_changes_by_percent": 2.3}, "optB88-vdW": {"volume_changes_by_percent": 4.4}, "RPBE": {"volume_changes_by_percent": 51.7}}, "run_times": ["rev-vdW-DF2 relaxation of a crystal (4 atoms): 10 s on 16 vCPUs (AMD EPYC).", "rev-vdW-DF2 single point, with a search for lower electronic states (4 atoms): 9 s on 16 vCPUs (AMD EPYC).", "r²SCAN+rVV10 single point, with a search for lower electronic states (4 atoms): 10 s on 16 vCPUs (AMD EPYC).", "optB88-vdW single point, with a search for lower electronic states (4 atoms): 11 s on 16 vCPUs (AMD EPYC).", "RPBE single point, with a search for lower electronic states (4 atoms): 7 s on 16 vCPUs (AMD EPYC).", "rev-vdW-DF2 forces for phonopy's finite displacements, in the DFT code (52 atoms): 65 s on 16 vCPUs (AMD EPYC).", "r²SCAN+rVV10 relaxation of a crystal (4 atoms): 9 s on 16 vCPUs (AMD EPYC).", "optB88-vdW relaxation of a crystal (4 atoms): 9 s on 16 vCPUs (AMD EPYC).", "RPBE relaxation of a crystal (4 atoms): 15 s on 16 vCPUs (AMD EPYC)."]}